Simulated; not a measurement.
{"what": "One Ar atom of 35 eV hits Si(100)-(2×1), with one Br on each dimer atom, along the normal, as an ion from a plasma would", "aimed_at": "a point 0.1 Å from the middle of the widest gap between the top atoms", "series": "Other records change one of the energy, the projectile, the angle, the aim and the surface.", "method": "Born–Oppenheimer dynamics on r²SCAN forces from plane-wave PAW DFT in VASP, at a cutoff of 400 eV, with the PAW files Si_GW, H_GW, Br_GW and Ar_GW, the Γ point, Gaussian smearing of 0.08 eV and no dipole correction. Our script moved the atoms by velocity Verlet, with a varying time step. The slab was relaxed in r²SCAN, to forces of 0.04 eV/Å, and starts at rest, with no thermal or zero-point motion. The Ar arrives as a neutral atom with 35 eV far from the surface, and stands for an ion that has been neutralised on its way in. The atoms at the slab's back are on weak springs, with friction and a mass of at least 16 daltons, so that they take up the shock as a deep solid would. Atoms over 6.1 Å to the side of the first contact have a weaker friction, which takes up what would have spread sideways, unless the projectile has touched them or they're off their sites. Spin-polarised states are tried as atoms come loose. They're also tried every 70 steps while a bond is broken. If a trial's state is lower, and the atom or group that gains the moment is loose, that gets the difference back as motion, having been pulled back by too high a state. Otherwise the difference is lost. Whatever comes clear of the slab is taken out of the cell, and its energy is corrected for the rest of its way by calculating it and the slab apart. The run ends 60 fs after the last atom had 1 eV or was on its way out, or at a limit of time or steps. It goes on for up to 510 fs after the hardest collision while a halogen, or a projectile heavier than He, is driven in and most of the energy is potential, since it may then rebound. If a bond has changed, an atom other than H is over 2 Å from its place, or the slab has gained or lost an atom, it's then relaxed with its back held, which is a sudden quench.", "surface": "The slab was cut from the bulk crystal, with 7 atomic layers and an H-capped back. The lowest 2 layers and their H are held. For this impact it was repeated sideways, to 2 times the area and thickened by 2.7 Å of its crystal. The cell is Si₁₄₄Br₁₆H₃₂, over 236 Å², and 13.7 Å thick. Here only 64 atoms count as its back, and the rest are free.", "known_errors": "This is one trajectory, and no yield or mean. The first collision changes smoothly with the aim and the energy, but what leaves and what damage stays can change wholly with a shift of a few tenths of an Å, as a real surface's vibrations would bring. The surface is undamaged, where one under a plasma is soon disordered. The electrons stay in their ground state, so an ion's neutralisation energy and any heating of the electrons are left out. Along the part of its path that lies no more than 1 Å outside the slab, Lindhard and Scharff's formula puts the projectile's loss to them at 2.2 eV (6% of its energy), which is only a rough guide for so slow an atom. The usual cells' sizes and frictions were tested with the learned potential NEP89 and a ZBL repulsion, on 780 impacts of Ar at 25 to 75 eV on 13 surfaces, against cells of about 800 to 1,500 atoms, which for the amorphous ones were wider but no deeper. The projectile's fate was the same in 97%, and the energy that it kept differed by a mean 0.4% of the impact's. Where either cell lost an atom off its top, both lost as many in about 70%. The counts of broken bonds differed by 28% of their mean. This sort of impact hasn't been checked against measurements.", "depths": "Depths count down from the host's top, which is the highest atom of its own elements in the slab at rest, outside any loose molecule, and are negative above that. Bonds are judged by distance.", "first_atoms_near_the_line_of_flight_in_r²SCAN": [{"atom": "Si", "depth_Å": 1.21, "off_the_line_by_Å": 1.9, "bonded_to": "4 Si", "its_shortest_bond_Å": 2.35}, {"atom": "Si", "depth_Å": 2.45, "off_the_line_by_Å": 0.15, "bonded_to": "4 Si", "its_shortest_bond_Å": 2.37}, {"atom": "Si", "depth_Å": 3.84, "off_the_line_by_Å": 1.84, "bonded_to": "4 Si", "its_shortest_bond_Å": 2.37}, {"atom": "Si", "depth_Å": 6.64, "off_the_line_by_Å": 1.8, "bonded_to": "4 Si", "its_shortest_bond_Å": 2.34}], "the_hardest_collision": {"about": "The step with the greatest force on the projectile, before anything had left. Its potential energy counts from the slab at rest and the projectile far away, and is a single point in each method on r²SCAN's structures. ", "fs": 51.7, "depth_Å": 1.18, "nearest_atom": "Si", "distance_Å": 1.49, "r²SCAN_force_eV_per_Å": 43.7, "the_projectile's_kinetic_energy_eV": 10.35, "potential_energy_eV": {"r²SCAN": 18.07, "r²SCAN+rVV10": 17.88, "PBEsol": 17.13, "RPBE": 18.64}, "the_methods'_spread": "1.51 eV, which is 4% of the impact's energy"}, "starting_structure": {"about": "36 atoms at and beneath the first contact, relaxed in r²SCAN. All places are in Cartesian Å, with x and y from the aim, and z from the host's top. The line of flight crosses x = y = 0 at z = -0.01.", "cell": [[10.872, 10.872, 0.0], [-10.872, 10.872, 0.0], [0.0, 0.0, 27.7]], "r²SCAN_gap_on_these_k-points_eV": 1.2, "atoms": ["Br 2.57 0.02 2.10", "Br -0.15 -2.69 2.10", "Br -0.14 2.73 2.10", "Br -2.86 0.01 2.10", "Si 3.08 -0.49 -0.01", "Si 0.36 -3.21 -0.01", "Si -0.65 3.24 0.00", "Si -3.37 0.52 0.00", "Si 4.78 -2.20 0.00", "Si 2.07 -4.91 0.00", "Si -2.36 4.95 -0.01", "Si -5.08 2.23 -0.01", "Si -1.57 1.44 -1.20", "Si 1.15 4.16 -1.20", "Si -4.29 -1.27 -1.20", "Si 3.86 -3.99 -1.20", "Si 1.28 -1.41 -1.21", "Si 4.00 1.31 -1.21", "Si -1.44 -4.13 -1.21", "Si -4.16 4.03 -1.21", "Si -0.15 0.02 -2.45", "Si 2.57 2.74 -2.45", "Si -2.87 -2.70 -2.45", "Si 2.58 -2.70 -2.69", "Si -2.86 2.73 -2.69", "Si 5.29 0.01 -2.69", "Si 1.21 1.38 -3.84", "Si -1.50 -1.34 -3.84", "Si 3.93 -1.34 -4.02", "Si -1.50 4.09 -4.02", "Si 1.22 -4.06 -4.02", "Si -4.22 1.37 -4.02", "Si 2.55 0.04 -5.29", "Si -0.17 -2.68 -5.29", "Si -0.11 2.70 -5.29", "Si -2.83 -0.02 -5.29"]}, "run_times": ["r²SCAN relaxation in VASP (192 atoms): 1,240 s on 32 vCPUs (AMD EPYC).", "single points of a free atom or molecule in VASP, in several spin states (r²SCAN), 2 runs (1 atoms): 32 to 36 s each on 16 vCPUs (AMD EPYC, Intel Xeon).", "a leg of a r²SCAN trajectory in VASP, 7 runs (193 atoms): 1,795 to 7,473 s each on 32 vCPUs (AMD EPYC).", "single points in VASP (r²SCAN, r²SCAN+rVV10, PBEsol, RPBE), 2 runs (192 to 193 atoms): 525 to 563 s each on 32 vCPUs (AMD EPYC).", "single points of a free atom or molecule in VASP, in several spin states (r²SCAN, r²SCAN+rVV10, PBEsol, RPBE) (1 atoms): 54 s on 16 vCPUs (AMD EPYC).", "r²SCAN single point in VASP, with Bader's charges by critic2 (192 atoms): 284 s on 32 vCPUs (AMD EPYC)."]}